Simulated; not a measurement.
{"series": "Selective deposition: each precursor on a layer of ethanedithiol [1,2-ethanedithiol] on amorphous HfO₂ with 6.7 OH per nm²", "what_changes": "the precursor", "about": "These values are gathered from the members' own records, and the series may have further members that aren't given here. A pair of members is compared in the methods that have both. The methods disagree on it if two put it in opposite orders, each by more than any stated margin, and it's otherwise too close to tell if one is within that margin. Signs are counted likewise. A percentage is null where the mean size is within the margin. Agreement between methods doesn't show that they're right.", "quantities": [{"quantity": "the whole precursor's adsorption energy on the full layer, in eV", "methods_and_checks": ["Plane-wave PAW DFT on slabs in the DFT code. Learned potentials proposed the structures, r²SCAN+rVV10 converged them, and any other method is a single point on those. Energies have no zero-point terms. Each member has the fastest of its searched reactions, by transition-state theory at 250 °C and 10 Pa, so the sort can change along the series. A product can fall back until its by-product leaves, or until a further step uses it up, which is assumed to take a second. An H atom that splits off an arriving molecule on a metal is assumed not to return. The layer is one packing in a small periodic cell, on an ideal slab, and a missing molecule repeats in every cell. A real layer has a range of gaps, and boundaries and dirt, and can spread aside to make room. A co-reactant can also change it, as by hydrolysing a silane's remaining ligands. So these numbers don't say whether a real film grows. No barrier in a layer has been checked against a measurement. Forty cases on layers were searched again, from another seed and with twice the effort. In r²SCAN+rVV10, 76 bound states moved by 0.06 eV on average (5% of the binding), and three were lower by 0.2 to 0.9 eV. 126 reactions' tops moved by 0.15 eV (13% of their mean distance from the gas's level): 12 were lower by 0.2 to 1.3 eV, and 14 higher by 0.2 to 1.0. So the fastest rate at 250 °C moved over a hundredfold on 17 of 75 faces. Both searches share their potentials and their rules for sites, and can miss the same path. These are calculated steps on ideal slabs, and no forecast of whether or where a film grows, even where the methods agree. A rule that we built on such steps called 22 of 50 published cases of selective deposition rightly (44%), where always saying “no selectivity” gets 25."], "members": [{"member": "Hf(NMe₂)₄ [tetrakis(dimethylamido)hafnium]", "r²SCAN+rVV10": -0.86, "rev-vdW-DF2": -0.69, "optB88-vdW": -1.04, "HSE06-D3(BJ)": -0.91, "ωB97M-V": -1.01}, {"member": "HfCl₄ [hafnium tetrachloride]", "r²SCAN+rVV10": -1.14, "rev-vdW-DF2": -1.0, "optB88-vdW": -1.2, "HSE06-D3(BJ)": -1.27, "ωB97M-V": -1.26}], "agreement": {"margin": 0.1, "all methods": {"on_each_member's_sign": {"agree": 2, "disagree": 0}, "on_each_pair's_order": {"agree": 1, "disagree": 0}}, "rev-vdW-DF2 against r²SCAN+rVV10": {"on_each_member's_sign": {"agree": 2, "disagree": 0}, "on_each_pair's_order": {"agree": 1, "disagree": 0}, "mean_difference": 0.155, "mean_absolute_difference_as_percent_of_the_mean_size": 15.5, "mean_absolute_difference_in_changes_between_members_as_percent_of_their_mean_size": 10.7}, "optB88-vdW against r²SCAN+rVV10": {"on_each_member's_sign": {"agree": 2, "disagree": 0}, "on_each_pair's_order": {"agree": 1, "disagree": 0}, "mean_difference": -0.12, "mean_absolute_difference_as_percent_of_the_mean_size": 12.0, "mean_absolute_difference_in_changes_between_members_as_percent_of_their_mean_size": 42.9}, "HSE06-D3(BJ) against r²SCAN+rVV10": {"on_each_member's_sign": {"agree": 2, "disagree": 0}, "on_each_pair's_order": {"agree": 1, "disagree": 0}, "mean_difference": -0.09, "mean_absolute_difference_as_percent_of_the_mean_size": 9.0, "mean_absolute_difference_in_changes_between_members_as_percent_of_their_mean_size": 28.6}, "ωB97M-V against r²SCAN+rVV10": {"on_each_member's_sign": {"agree": 2, "disagree": 0}, "on_each_pair's_order": {"agree": 1, "disagree": 0}, "mean_difference": -0.135, "mean_absolute_difference_as_percent_of_the_mean_size": 13.5, "mean_absolute_difference_in_changes_between_members_as_percent_of_their_mean_size": 10.7}}}, {"quantity": "the energy of the fastest reaction's top on the full layer, from the reactants, in eV", "methods_and_checks": ["Plane-wave PAW DFT on slabs in the DFT code. Learned potentials proposed the structures, r²SCAN+rVV10 converged them, and any other method is a single point on those. Energies have no zero-point terms. Each member has the fastest of its searched reactions, by transition-state theory at 250 °C and 10 Pa, so the sort can change along the series. A product can fall back until its by-product leaves, or until a further step uses it up, which is assumed to take a second. An H atom that splits off an arriving molecule on a metal is assumed not to return. The layer is one packing in a small periodic cell, on an ideal slab, and a missing molecule repeats in every cell. A real layer has a range of gaps, and boundaries and dirt, and can spread aside to make room. A co-reactant can also change it, as by hydrolysing a silane's remaining ligands. So these numbers don't say whether a real film grows. No barrier in a layer has been checked against a measurement. Forty cases on layers were searched again, from another seed and with twice the effort. In r²SCAN+rVV10, 76 bound states moved by 0.06 eV on average (5% of the binding), and three were lower by 0.2 to 0.9 eV. 126 reactions' tops moved by 0.15 eV (13% of their mean distance from the gas's level): 12 were lower by 0.2 to 1.3 eV, and 14 higher by 0.2 to 1.0. So the fastest rate at 250 °C moved over a hundredfold on 17 of 75 faces. Both searches share their potentials and their rules for sites, and can miss the same path. These are calculated steps on ideal slabs, and no forecast of whether or where a film grows, even where the methods agree. A rule that we built on such steps called 22 of 50 published cases of selective deposition rightly (44%), where always saying “no selectivity” gets 25."], "members": [{"member": "Hf(NMe₂)₄ [tetrakis(dimethylamido)hafnium]", "note": "[C₂H₄S₂]H* + Hf(NMe₂)₄ → [C₂H₄S₂]Hf(NMe₂)₃* + HNMe₂, where the inhibitor's group is in square brackets.", "r²SCAN+rVV10": -0.59, "rev-vdW-DF2": -0.45, "optB88-vdW": -0.71, "HSE06-D3(BJ)": -0.59, "ωB97M-V": -0.47}, {"member": "HfCl₄ [hafnium tetrachloride]", "note": "[C₂H₅S₂]* + HfCl₄ → Cl* + [C₂H₅S₂]HfCl₃, where the inhibitor's group is in square brackets.", "r²SCAN+rVV10": -0.6, "rev-vdW-DF2": -0.48, "optB88-vdW": -0.69, "HSE06-D3(BJ)": -0.79, "ωB97M-V": -0.79}], "agreement": {"margin": 0.1, "all methods": {"on_each_member's_sign": {"agree": 2, "disagree": 0}, "on_each_pair's_order": {"agree": 0, "disagree": 0, "too_close_to_tell": 1}}, "rev-vdW-DF2 against r²SCAN+rVV10": {"on_each_member's_sign": {"agree": 2, "disagree": 0}, "on_each_pair's_order": {"agree": 0, "disagree": 0, "too_close_to_tell": 1}, "mean_difference": 0.13, "mean_absolute_difference_as_percent_of_the_mean_size": 21.8, "mean_absolute_difference_in_changes_between_members_as_percent_of_their_mean_size": null}, "optB88-vdW against r²SCAN+rVV10": {"on_each_member's_sign": {"agree": 2, "disagree": 0}, "on_each_pair's_order": {"agree": 0, "disagree": 0, "too_close_to_tell": 1}, "mean_difference": -0.105, "mean_absolute_difference_as_percent_of_the_mean_size": 17.6, "mean_absolute_difference_in_changes_between_members_as_percent_of_their_mean_size": null}, "HSE06-D3(BJ) against r²SCAN+rVV10": {"on_each_member's_sign": {"agree": 2, "disagree": 0}, "on_each_pair's_order": {"agree": 0, "disagree": 0, "too_close_to_tell": 1}, "mean_difference": -0.095, "mean_absolute_difference_as_percent_of_the_mean_size": 16.0, "mean_absolute_difference_in_changes_between_members_as_percent_of_their_mean_size": null}, "ωB97M-V against r²SCAN+rVV10": {"on_each_member's_sign": {"agree": 2, "disagree": 0}, "on_each_pair's_order": {"agree": 0, "disagree": 0, "too_close_to_tell": 1}, "mean_difference": -0.035, "mean_absolute_difference_as_percent_of_the_mean_size": 26.1, "mean_absolute_difference_in_changes_between_members_as_percent_of_their_mean_size": null}}}, {"quantity": "the energy of the fastest reaction's top on the layer with one molecule missing, from the reactants, in eV", "methods_and_checks": ["Plane-wave PAW DFT on slabs in the DFT code. Learned potentials proposed the structures, r²SCAN+rVV10 converged them, and any other method is a single point on those. Energies have no zero-point terms. Each member has the fastest of its searched reactions, by transition-state theory at 250 °C and 10 Pa, so the sort can change along the series. A product can fall back until its by-product leaves, or until a further step uses it up, which is assumed to take a second. An H atom that splits off an arriving molecule on a metal is assumed not to return. The layer is one packing in a small periodic cell, on an ideal slab, and a missing molecule repeats in every cell. A real layer has a range of gaps, and boundaries and dirt, and can spread aside to make room. A co-reactant can also change it, as by hydrolysing a silane's remaining ligands. So these numbers don't say whether a real film grows. No barrier in a layer has been checked against a measurement. Forty cases on layers were searched again, from another seed and with twice the effort. In r²SCAN+rVV10, 76 bound states moved by 0.06 eV on average (5% of the binding), and three were lower by 0.2 to 0.9 eV. 126 reactions' tops moved by 0.15 eV (13% of their mean distance from the gas's level): 12 were lower by 0.2 to 1.3 eV, and 14 higher by 0.2 to 1.0. So the fastest rate at 250 °C moved over a hundredfold on 17 of 75 faces. Both searches share their potentials and their rules for sites, and can miss the same path. These are calculated steps on ideal slabs, and no forecast of whether or where a film grows, even where the methods agree. A rule that we built on such steps called 22 of 50 published cases of selective deposition rightly (44%), where always saying “no selectivity” gets 25."], "members": [{"member": "Hf(NMe₂)₄ [tetrakis(dimethylamido)hafnium]", "note": "O–H* + Hf(NMe₂)₄ → O–Hf(NMe₂)₃* + HNMe₂. Its top is a constrained structure, and no saddle.", "r²SCAN+rVV10": -1.51, "rev-vdW-DF2": -1.31, "optB88-vdW": -1.77, "HSE06-D3(BJ)": -1.59, "ωB97M-V": -1.8}, {"member": "HfCl₄ [hafnium tetrachloride]", "note": "O–H* + HfCl₄ → O–HfCl₃* + HCl.", "r²SCAN+rVV10": -0.33, "rev-vdW-DF2": -0.2, "optB88-vdW": -0.43, "HSE06-D3(BJ)": -0.54, "ωB97M-V": -0.41}], "agreement": {"margin": 0.1, "all methods": {"on_each_member's_sign": {"agree": 2, "disagree": 0}, "on_each_pair's_order": {"agree": 1, "disagree": 0}}, "rev-vdW-DF2 against r²SCAN+rVV10": {"on_each_member's_sign": {"agree": 2, "disagree": 0}, "on_each_pair's_order": {"agree": 1, "disagree": 0}, "mean_difference": 0.165, "mean_absolute_difference_as_percent_of_the_mean_size": 17.9, "mean_absolute_difference_in_changes_between_members_as_percent_of_their_mean_size": 5.9}, "optB88-vdW against r²SCAN+rVV10": {"on_each_member's_sign": {"agree": 2, "disagree": 0}, "on_each_pair's_order": {"agree": 1, "disagree": 0}, "mean_difference": -0.18, "mean_absolute_difference_as_percent_of_the_mean_size": 19.6, "mean_absolute_difference_in_changes_between_members_as_percent_of_their_mean_size": 13.6}, "HSE06-D3(BJ) against r²SCAN+rVV10": {"on_each_member's_sign": {"agree": 2, "disagree": 0}, "on_each_pair's_order": {"agree": 1, "disagree": 0}, "mean_difference": -0.145, "mean_absolute_difference_as_percent_of_the_mean_size": 15.8, "mean_absolute_difference_in_changes_between_members_as_percent_of_their_mean_size": 11.0}, "ωB97M-V against r²SCAN+rVV10": {"on_each_member's_sign": {"agree": 2, "disagree": 0}, "on_each_pair's_order": {"agree": 1, "disagree": 0}, "mean_difference": -0.185, "mean_absolute_difference_as_percent_of_the_mean_size": 20.1, "mean_absolute_difference_in_changes_between_members_as_percent_of_their_mean_size": 17.8}}}]}